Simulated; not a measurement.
{"formula": "Cs3NaSi4", "space_group": "Cmcm", "property": "band gap", "method": {"name": "HSE06, without phonons or spin–orbit coupling, but for the values that name the coupling", "program": "dft", "known_error": "In our tests on 150 semiconductors to which it gave 1 to 4 eV, HSE06 missed the measured gap by 0.3 eV on average, and was up to about 1 eV too narrow in ionic ones."}, "notes": ["HSE06's band edges were sought on its k-mesh, at points where the ground state's bands lie at or near their edges, and where its own levels pointed to a narrower gap. So a place that symmetry doesn't fix is usually taken from those bands, and is only rough.", "Coordinates of k are in the reciprocal axes of the conventional cell."], "structure": {"cell": {"a": 6.867, "b": 16.041, "c": 10.181}, "sites": [["Cs", "4c", 0, 0.2395, 0.25], ["Cs", "8f", 0, 0.3869, 0.5534], ["Na", "4a", 0, 0, 0], ["Si", "8f", 0, 0.1636, 0.6328], ["Si", "8g", 0.1805, 0.9428, 0.25]], "relaxed_in": "r²SCAN", "starting_structure": "a guess, made by putting other elements into another crystal's structure, and relaxing or resizing it with learned potentials"}, "values": {"band_gap_eV": 1.84, "gap_type": "indirect", "valence_top_at": "near k = (0.38, 0, 0.22)", "conduction_bottom_at": "zone-boundary point k = (0, 1, 0)", "least_direct_gap_eV": 2.01, "least_direct_gap_at": "zone-boundary point k = (0, 1, 0)", "band_gap_with_spin_orbit_eV": 1.84}, "ground_state": {"method": "r²SCAN", "program": "dft", "energy_above_hull_meV_per_atom": 10, "band_gap_eV": 1.55, "magnetic_order": "none"}, "notes_on_the_results": {"notes": ["Spin–orbit coupling doesn't change the gap in r²SCAN on this structure, and so is taken not to change HSE06's."]}, "run_times": {"this_property": ["HSE06 single point with band energies (16 atoms, 32 k-points, bands at 3 k-points): 24 s on 32 vCPUs (Intel Xeon).", "r²SCAN+SOC single point with band energies (16 atoms, 24 k-points, with a search for the band edges over many further k-points): 26 s on 16 vCPUs (Intel Xeon).", "Together these used 20 vCPU-minutes.", "Of these, the runs added for a study of the band edges with spin–orbit coupling (methods run: r²SCAN+SOC) used 6.9 vCPU-minutes.", "A calculation may also rest on runs that weren't added for it."]}}